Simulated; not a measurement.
{"material": "A monolayer of CuGaP₂S₆, of CuInP₂S₆'s type, in a vertical field", "series": ["A monolayer of CuGaP₂S₆, of CuInP₂S₆'s type: the vertical field changes"], "method": "Plane-wave PAW DFT in VASP, for free-standing layers, in r²SCAN+rVV10, PBEsol and LDA at 600 eV and 6×6 k-points. Each method's structures were relaxed with no field or carriers, and their atoms are held, so only the electrons respond. A uniform field is applied across the layers, with a dipole correction. The stated field is the one in the vacuum, which is D/ε₀, and is positive upward. HSE06 gives single points on the r²SCAN+rVV10 structures, at 450 eV and 3×3 k-points. Levels are generalised Kohn–Sham ones, on the mesh and the lines of symmetry, or for HSE06 on its mesh and at the main method's edges and valleys. There is no spin or spin–orbit coupling. Each layer's type of structure is assumed, and it may never have been made in that form. The FFT grids are set by hand, so that compared runs share them, and VASP warns wherever one is under its accurate size.", "definitions": "The cell is hexagonal, with 10 atoms. The polar shift is the height of the mobile ion (Cu or Ag) over the middle of the chalcogens' two planes. The top of the reversal is the highest point of the path by which every cell reverses at once, with the lattice held and with no field or carriers. The opposite polarity is the polar form's mirror image, and so has these gaps and energies, and the opposite steps, at the opposite fields. The potential's step is the electrostatic potential in the vacuum above less that below, and so is positive where the dipole points up. Here the applied field's own drop is taken out, so the step has the layers' own dipole and the induced one. The screened thickness is the step's slope against the field, which for a uniform slab is its thickness times 1 − 1/ε. A gap is null where it wasn't calculated, or where the vacuum's own levels come near the conduction edge. Each list runs over the stated points.", "known_errors": ["The response to a field wasn't checked against measurements.", "With the atoms held, the lattice's own response is missing.", "Band edges and gaps weren't checked against measurements. These methods' gaps, HSE06's included, are usually under a free layer's quasiparticle gap."], "fields_V_per_nm": [-2, -1, -0.4, 0, 0.4, 1, 2], "polar form": {"potential's_step_mV": {"r²SCAN+rVV10": [-534.8, -31.2, 270.9, 472.3, 673.6, 975.6, 1479.1], "PBEsol": [-583.0, -71.8, 235.0, 439.4, 643.8, 950.5, 1461.6], "LDA": [-589.0, -77.3, 229.7, 434.3, 638.9, 945.8, 1457.4], "HSE06": [-519.3, null, null, 479.2, null, null, 1477.1]}, "screened_thickness_A": {"r²SCAN+rVV10": 5.03, "PBEsol": 5.11, "LDA": 5.12, "HSE06": 4.99}, "gap_eV": {"r²SCAN+rVV10": [1.891, 1.89, 1.883, 1.879, 1.874, 1.867, 1.854], "PBEsol": [1.57, 1.581, 1.586, 1.589, 1.592, 1.587, 1.577], "LDA": [1.606, 1.616, 1.622, 1.626, 1.623, 1.618, 1.609], "HSE06": [2.632, null, null, 2.655, null, null, 2.663]}}, "energies_meV_per_cell": {"the top of the reversal over the polar form": {"r²SCAN+rVV10": [201.52, 209.36, 214.14, 217.36, 220.6, 225.5, 233.79], "PBEsol": [173.84, 181.03, 185.42, 188.37, 191.35, 195.87, 203.53], "LDA": [151.42, 158.39, 162.65, 165.51, 168.4, 172.77, 180.17]}}, "r²SCAN+rVV10_structure_of_the_polar_form": {"cell_A": [[5.1734, -2.9869, 0.0], [5.1734, 2.9869, 0.0], [0.0, 0.0, 18.0]], "fractional_positions": {"Cu": "0.3333 0.3333 0.5736", "Ga": "0.6667 0.6667 0.4869", "P": "0.0000 0.0000 0.5599; 0.0000 0.0000 0.4378", "S": "0.9612 0.3479 0.5904; 0.6762 0.3322 0.4098; 0.6908 0.9612 0.5904; 0.9916 0.6762 0.4098; 0.3479 0.6908 0.5904; 0.3322 0.9916 0.4098"}}, "run_times": ["r²SCAN+rVV10 relaxation in VASP, 8 runs (10 atoms): 838 to 2,048 s each on 16 vCPUs (AMD EPYC, Intel Xeon).", "r²SCAN+rVV10 relaxation in VASP, 3 runs (10 atoms): 1,044 to 1,449 s each on 32 vCPUs (AMD EPYC).", "r²SCAN+rVV10 elastic band in VASP, 4 runs (10 atoms): 1,726 to 4,170 s each on 32 vCPUs (AMD EPYC).", "r²SCAN+rVV10 single point and bands in a field in VASP, 6 runs (10 atoms): 317 to 406 s each on 32 vCPUs (AMD EPYC).", "r²SCAN+rVV10 single point and bands in VASP (10 atoms): 279 s on 32 vCPUs (AMD EPYC).", "r²SCAN+rVV10 single point and bands in a field in VASP, 6 runs (10 atoms): 365 to 674 s each on 16 vCPUs (AMD EPYC, Intel Xeon).", "r²SCAN+rVV10 single point and bands in VASP (10 atoms): 435 s on 16 vCPUs (AMD EPYC).", "PBEsol relaxation in VASP, 5 runs (10 atoms): 203 to 1,834 s each on 8 vCPUs (AMD EPYC, Intel Xeon).", "PBEsol relaxation in VASP, 3 runs (10 atoms): 864 to 1,486 s each on 16 vCPUs (AMD EPYC).", "PBEsol elastic band in VASP, 3 runs (10 atoms): 857 to 1,890 s each on 32 vCPUs (AMD EPYC, Intel Xeon).", "PBEsol single point and bands in a field in VASP, 12 runs (10 atoms): 119 to 450 s each on 16 vCPUs (AMD EPYC, Intel Xeon).", "PBEsol single point and bands in VASP, 2 runs (10 atoms): 238 to 245 s each on 16 vCPUs (AMD EPYC).", "LDA relaxation in VASP, 5 runs (10 atoms): 239 to 1,839 s each on 8 vCPUs (AMD EPYC, Intel Xeon).", "LDA relaxation in VASP, 2 runs (10 atoms): 809 to 1,447 s each on 16 vCPUs (AMD EPYC).", "LDA elastic band in VASP (10 atoms): 914 s on 32 vCPUs (Intel Xeon).", "LDA single point and bands in a field in VASP, 12 runs (10 atoms): 119 to 254 s each on 16 vCPUs (AMD EPYC, Intel Xeon).", "LDA single point and bands in VASP, 2 runs (10 atoms): 200 to 214 s each on 16 vCPUs (AMD EPYC, Intel Xeon).", "HSE06 single point in VASP, 3 runs (10 atoms): 338 to 486 s each on 32 vCPUs (AMD EPYC)."]}